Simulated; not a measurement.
{"material": "R3m InSe(0001) on P3₁21 Te(10-10)", "family": "junctions of semiconductors and insulators", "design": {"substrate": "Te", "film": "InSe R3m", "fit": 1}, "method": "One abrupt interface between two stoichiometric slabs in vacuum, at 0 K, with the film strained to the substrate. Indices are on the axes of each space group's standard setting. Each crystal was relaxed beforehand in r²SCAN+rVV10 in VASP. The learned potential PET-MAD ranked its faces and endings, and with D3 chose the arrangement, and but for magnetic metals and some other magnets set the film's thinning and inner displacements and each slab's far face, which DFT holds as they are. r²SCAN+rVV10 in our DFT code (PAW, 480 eV, dipole correction) relaxed up to 6 Å on each side of the interface, and the same atoms of each slab alone, for up to three pairs of endings. The values are those of the pair with the highest work of separation less the cost of its two cuts, which is the potential's less what the bare slabs gain in DFT. Band edges are those of the unstrained bulk crystals in HSE06, plus any spin–orbit shift from r²SCAN in VASP, lined up by the atoms' potentials in each slab's middle, and followed to the interface along any field there.", "check_against_measurements": {"summary": "The valence offsets were compared with published measurements on 103 pairs, whatever face was measured, and the conduction offsets on 40, many of them derived from measured gaps. They were 0.91 and 0.93 eV off (root mean square). Half of the valence offsets were within 0.38 eV, but 19 missed by over 1 eV, and the worst by 3.9 eV. Sorted afterwards, those with a face that is said to be made neutral by a partly filled plane, or with a warning of a field, did no better than predicting no change, and those with a gap of over 6 eV were about 1.2 eV off. The work and the dipole are unchecked. About a fifth of the library was added after this comparison: most of its magnets, ordered alloys and semimetals, every crystal of over 24 atoms, and those with Pr, Nd or a noble gas.", "properties": {"valence offset": {"bar": "missed, with a mean error in a change of 0.92 eV, against a bar of 0.35 and 1.76 for predicting no change", "least_change_taken_as_resolved": "0.95 eV"}, "conduction offset": {"bar": "missed, with a mean error in a change of 0.70 eV, against a bar of 0.35 and 1.42 for predicting no change", "least_change_taken_as_resolved": "0.95 eV"}}}, "known_limit": "Our DFT code often warns that a k-mesh, which is shifted off Γ, lacks the crystal's symmetry. For 107 bulk crystals with that warning, the HSE06 gaps were within 0.1 eV of VASP's. Its effect on the slabs is untested.", "warnings": ["Nothing tests how far the two crystals would react in time, or whether this interface could be grown. Other faces, endings or oxygen contents can give very different values."], "substrate": {"formula": "Te", "space_group": "P3_121", "lattice_lengths_A": [4.467, 4.467, 5.95], "face": "(10-10)", "cells_in_the_ending": 1, "outer_planes_before_relaxing": "Te, Te at 1.0 Å, Te at 2.1 Å", "hse06_gap_eV": 0.41, "r2scan_rvv10_gap_without_spin_orbit_coupling_eV": 0.34, "spin_orbit_coupling_included": true, "bare_ionisation_energy_eV": 4.71, "bare_electron_affinity_eV": 4.3}, "film": {"formula": "InSe", "space_group": "R3m", "lattice_lengths_A": [4.022, 4.022, 25.297], "face": "(0001)", "cells_in_the_ending": 1, "outer_planes_before_relaxing": "Se, In at 1.3 Å", "on_the_relaxed_bare_face": "each element's outermost atom lies at a depth of 0.0 Å for Se and 1.2 Å for In", "note": "The lattice lengths are the unstrained crystal's, and the bare levels the strained film's.", "hse06_gap_eV": 1.12, "r2scan_rvv10_gap_without_spin_orbit_coupling_eV": 0.8, "spin_orbit_coupling_included": true, "bare_ionisation_energy_eV": 5.7, "bare_electron_affinity_eV": 4.58}, "fit": "11 cells of InSe(0001) on 6 of Te(10-10), with [4-510] along [2-42-3], in 159.5 Å² and 240 atoms; the film is strained by +2.6% and +0.8% in the plane and −1.1% along its normal", "values": {"valence_offset_eV": -0.96, "conduction_offset_eV": -0.25, "work_of_separation_J_per_m2": 0.23, "shortest_distance_across_A": 3.5, "interface_dipole_eV": 0.03, "alignment": "staggered (type II), with the lower conduction edge in InSe and the higher valence edge in Te"}, "standard_errors": {}, "definitions": {"valence_offset_eV": "The film's valence edge less the substrate's.", "conduction_offset_eV": "The film's conduction edge less the substrate's.", "work_of_separation_J_per_m2": "The energy to part the interface into two relaxed slabs, with the film still strained.", "shortest_distance_across_A": "The shortest distance between an atom of the substrate and one of the film.", "interface_dipole_eV": "How far joining raises the film's levels against the substrate's, from where a common vacuum level puts them."}, "search": ["the learned potential PET-MAD, with D3's dispersion, relaxed 32 placings, and has a work of separation of 0.24 J/m² for this one", "Te ends, before relaxing and in one cell of its face, in Te, Te at 1.0 Å, Te at 2.1 Å", "InSe ends, before relaxing and in one cell of its face, in Se, In at 1.3 Å"], "other_endings": [], "bonding": "shortest distance across 3.50 Å (Se–Te, the film's atom first); contacts within 1.17 times their covalent radii and 0.7 Å of both atoms' shortest: none", "structure": {"cell_A": [[8.933, 5.95, 0.0], [-8.933, 11.901, 0.0], [0.0, 0.0, 60.48]], "symbols": "Te Te Te Te Te Te Te Te Te Te Te Te Te Te Te Te Te Te Te Te Te Te Te Te Te Te Te Te Te Te Te Te Te Te Te Te Te Te Te Te Te Te Te Te Te Te Te Te Te Te Te Te Te Te Te Te Te Te Te Te Te Te Te Te Te Te Te Te Te Te Te Te Te Te Te Te Te Te Te Te Te Te Te Te Te Te Te Te Te Te Te Te Te Te Te Te Te Te Te Te Te Te Te Te Te Te Te Te Se In In Se Se In In Se Se In In Se Se In In Se Se In In Se Se In In Se Se In In Se Se In In Se Se In In Se Se In In Se Se In In Se Se In In Se Se In In Se Se In In Se Se In In Se Se In In Se Se In In Se Se In In Se Se In In Se Se In In Se Se In In Se Se In In Se Se In In Se Se In In Se Se In In Se Se In In Se Se In In Se Se In In Se Se In In Se Se In In Se Se In In Se Se In In Se Se In In Se", "substrate_atoms": 108, "positions_from_the_learned_potential_A": [[-1.72, 5.84, 7.01], [-3.4, 7.85, 7.92], [-1.65, 9.83, 9.04], [-3.89, 5.94, 10.93], [-1.18, 7.93, 11.94], [-3.87, 9.92, 12.97], [-1.64, 5.95, 14.79], [-3.42, 7.93, 15.81], [-1.64, 9.92, 16.84], [-3.87, 5.95, 18.65], [-1.18, 7.93, 19.68], [-3.87, 9.92, 20.71], [-1.64, 5.95, 22.52], [-3.42, 7.93, 23.55], [-1.66, 9.93, 24.57], [-3.91, 6.03, 26.51], [-1.19, 8.01, 27.6], [-3.96, 10.06, 28.49], [-1.72, 11.79, 7.01], [-3.4, 13.8, 7.92], [-1.65, 15.78, 9.04], [-3.89, 11.89, 10.93], [-1.18, 13.88, 11.94], [5.06, 3.97, 12.97], [-1.64, 11.9, 14.79], [-3.42, 13.88, 15.81], [-1.64, 15.87, 16.84], [-3.87, 11.9, 18.65], [-1.18, 13.88, 19.68], [5.06, 3.97, 20.71], [-1.64, 11.9, 22.52], [-3.42, 13.88, 23.55], [-1.66, 15.88, 24.57], [-3.95, 11.99, 26.44], [-1.24, 13.96, 27.56], [4.89, 4.06, 28.42], [-6.18, 11.79, 7.01], [1.07, 1.9, 7.92], [2.82, 3.88, 9.04], [-8.36, 11.89, 10.93], [-5.65, 13.88, 11.94], [0.59, 3.97, 12.97], [-6.11, 11.9, 14.79], [1.05, 1.98, 15.81], [2.83, 3.97, 16.84], [-8.34, 11.9, 18.65], [-5.65, 13.88, 19.68], [0.59, 3.97, 20.71], [-6.11, 11.9, 22.52], [1.05, 1.98, 23.55], [2.8, 3.98, 24.56], [-8.43, 11.97, 26.41], [-5.76, 13.95, 27.5], [0.48, 4.02, 28.42], [2.75, 5.84, 7.01], [1.07, 7.85, 7.92], [2.82, 9.83, 9.04], [0.57, 5.94, 10.93], [3.28, 7.93, 11.94], [0.59, 9.92, 12.97], [2.83, 5.95, 14.79], [1.05, 7.93, 15.81], [2.83, 9.92, 16.84], [0.59, 5.95, 18.65], [3.28, 7.93, 19.68], [0.59, 9.92, 20.71], [2.83, 5.95, 22.52], [1.05, 7.93, 23.55], [2.81, 9.93, 24.57], [0.54, 6.04, 26.45], [3.24, 8.0, 27.55], [0.55, 10.01, 28.49], [2.75, 11.79, 7.01], [1.07, 13.8, 7.92], [-6.12, 9.83, 9.04], [0.57, 11.89, 10.93], [-5.65, 7.93, 11.94], [0.59, 15.87, 12.97], [2.83, 11.9, 14.79], [1.05, 13.88, 15.81], [-6.11, 9.92, 16.84], [0.59, 11.9, 18.65], [-5.65, 7.93, 19.68], [0.59, 15.87, 20.71], [2.83, 11.9, 22.52], [1.05, 13.88, 23.55], [-6.12, 9.93, 24.57], [0.54, 11.99, 26.49], [-5.65, 8.02, 27.62], [0.43, 16.01, 28.47], [7.22, 5.84, 7.01], [5.54, 7.85, 7.92], [-1.65, 3.88, 9.04], [5.04, 5.94, 10.93], [-1.18, 1.98, 11.94], [5.06, 9.92, 12.97], [7.29, 5.95, 14.79], [5.52, 7.93, 15.81], [-1.64, 3.97, 16.84], [5.06, 5.95, 18.65], [-1.18, 1.98, 19.68], [5.06, 9.92, 20.71], [7.29, 5.95, 22.52], [5.52, 7.93, 23.55], [-1.66, 3.98, 24.57], [4.98, 6.02, 26.42], [-1.28, 2.04, 27.5], [5.01, 9.96, 28.47], [6.81, 6.13, 53.47], [4.63, 5.24, 52.24], [4.63, 5.23, 49.44], [5.19, 9.91, 48.21], [4.64, 5.23, 45.12], [4.9, 7.58, 43.89], [4.9, 7.57, 41.1], [4.65, 5.23, 39.87], [4.91, 7.57, 36.79], [2.74, 6.68, 35.55], [-4.56, 14.8, 32.77], [4.93, 7.59, 31.48], [-0.5, 14.25, 53.47], [-2.68, 13.35, 52.24], [-2.67, 13.34, 49.44], [6.81, 6.13, 48.21], [-2.66, 13.34, 45.12], [-2.41, 15.69, 43.89], [-2.4, 15.69, 41.1], [-2.66, 13.34, 39.87], [-2.39, 15.69, 36.79], [-4.57, 14.79, 35.56], [-2.96, 11.03, 32.76], [-2.37, 15.7, 31.55], [1.12, 10.46, 53.47], [-1.06, 9.56, 52.24], [-1.05, 9.56, 49.44], [-0.5, 14.24, 48.21], [-1.04, 9.56, 45.12], [-0.78, 11.91, 43.89], [-0.78, 11.9, 41.1], [-1.04, 9.55, 39.87], [-0.77, 11.9, 36.79], [-2.95, 11.01, 35.56], [-1.31, 7.2, 32.77], [-0.79, 11.92, 31.51], [0.31, 3.43, 53.47], [-1.87, 2.53, 52.24], [-1.86, 2.52, 49.44], [-1.31, 7.21, 48.21], [-1.85, 2.53, 45.12], [-1.6, 4.87, 43.89], [-1.59, 4.87, 41.1], [-1.85, 2.52, 39.87], [-1.58, 4.87, 36.79], [5.17, 9.92, 35.55], [6.82, 6.17, 32.74], [-1.6, 4.87, 31.52], [-7.0, 11.54, 53.47], [-0.24, 16.6, 52.24], [-0.24, 16.59, 49.44], [0.32, 3.42, 48.21], [-0.23, 16.59, 45.12], [0.03, 1.09, 43.89], [0.03, 1.08, 41.1], [-0.23, 16.59, 39.87], [0.04, 1.08, 36.79], [6.8, 6.14, 35.55], [-0.5, 14.24, 32.78], [0.06, 1.1, 31.47], [-5.37, 7.75, 53.47], [1.38, 12.81, 52.24], [1.39, 12.8, 49.44], [-6.99, 11.54, 48.21], [1.4, 12.8, 45.12], [1.65, 15.15, 43.89], [1.66, 15.15, 41.1], [1.4, 12.8, 39.87], [1.67, 15.15, 36.79], [-0.51, 14.25, 35.57], [1.09, 10.48, 32.76], [1.69, 15.14, 31.57], [5.18, 9.92, 53.47], [3.0, 9.02, 52.24], [3.01, 9.02, 49.44], [-5.37, 7.75, 48.21], [3.02, 9.02, 45.12], [3.28, 11.37, 43.89], [3.28, 11.36, 41.1], [3.02, 9.01, 39.87], [3.29, 11.36, 36.79], [1.11, 10.46, 35.56], [2.76, 6.69, 32.74], [3.26, 11.37, 31.51], [2.75, 6.67, 53.47], [0.57, 5.78, 52.24], [0.57, 5.77, 49.44], [1.13, 10.45, 48.21], [0.58, 5.77, 45.12], [0.84, 8.12, 43.89], [0.84, 8.11, 41.1], [0.59, 5.77, 39.87], [0.85, 8.12, 36.79], [-1.32, 7.22, 35.56], [0.29, 3.44, 32.76], [0.86, 8.11, 31.51], [-4.56, 14.79, 53.47], [2.19, 1.99, 52.24], [2.2, 1.98, 49.44], [2.75, 6.67, 48.21], [2.21, 1.99, 45.12], [2.47, 4.33, 43.89], [2.47, 4.33, 41.1], [2.21, 1.98, 39.87], [2.48, 4.33, 36.79], [0.3, 3.43, 35.56], [-7.0, 11.58, 32.75], [2.49, 4.33, 31.53], [-2.94, 11.0, 53.47], [-5.12, 10.1, 52.24], [-5.11, 10.1, 49.44], [-4.56, 14.78, 48.21], [-5.1, 10.1, 45.12], [-4.84, 12.45, 43.89], [-4.84, 12.44, 41.1], [-5.1, 10.09, 39.87], [-4.83, 12.44, 36.79], [-7.01, 11.55, 35.55], [-5.38, 7.73, 32.79], [-4.82, 12.47, 31.49], [-1.31, 7.21, 53.47], [-3.49, 6.32, 52.24], [-3.49, 6.31, 49.44], [-2.93, 11.0, 48.21], [-3.48, 6.31, 45.12], [-3.22, 8.66, 43.89], [-3.22, 8.65, 41.1], [-3.47, 6.31, 39.87], [-3.21, 8.66, 36.79], [-5.38, 7.76, 35.57], [5.15, 9.93, 32.76], [-3.2, 8.64, 31.56]], "relaxed_positions_A": [[-1.72, 5.84, 7.01], [-3.4, 7.85, 7.92], [-1.65, 9.83, 9.04], [-3.89, 5.94, 10.93], [-1.18, 7.93, 11.94], [-3.87, 9.92, 12.97], [-1.64, 5.95, 14.79], [-3.42, 7.93, 15.81], [-1.64, 9.92, 16.84], [-3.87, 5.95, 18.65], [-1.18, 7.93, 19.68], [-3.87, 9.92, 20.71], [-1.64, 5.95, 22.52], [-3.42, 7.93, 23.55], [-1.66, 9.93, 24.57], [-3.91, 6.02, 26.48], [-1.2, 7.99, 27.54], [-3.97, 10.04, 28.45], [-1.72, 11.79, 7.01], [-3.4, 13.8, 7.92], [-1.65, 15.78, 9.04], [-3.89, 11.89, 10.93], [-1.18, 13.88, 11.94], [5.06, 3.97, 12.97], [-1.64, 11.9, 14.79], [-3.42, 13.88, 15.81], [-1.64, 15.87, 16.84], [-3.87, 11.9, 18.65], [-1.18, 13.88, 19.68], [5.06, 3.97, 20.71], [-1.64, 11.9, 22.52], [-3.42, 13.88, 23.55], [-1.66, 15.88, 24.57], [-3.94, 11.97, 26.42], [-1.25, 13.94, 27.51], [4.91, 4.04, 28.38], [-6.18, 11.79, 7.01], [1.07, 1.9, 7.92], [2.82, 3.88, 9.04], [-8.36, 11.89, 10.93], [-5.65, 13.88, 11.94], [0.59, 3.97, 12.97], [-6.11, 11.9, 14.79], [1.05, 1.98, 15.81], [2.83, 3.97, 16.84], [-8.34, 11.9, 18.65], [-5.65, 13.88, 19.68], [0.59, 3.97, 20.71], [-6.11, 11.9, 22.52], [1.05, 1.98, 23.55], [2.81, 3.98, 24.57], [-8.41, 11.96, 26.38], [-5.75, 13.93, 27.46], [0.49, 4.0, 28.38], [2.75, 5.84, 7.01], [1.07, 7.85, 7.92], [2.82, 9.83, 9.04], [0.57, 5.94, 10.93], [3.28, 7.93, 11.94], [0.59, 9.92, 12.97], [2.83, 5.95, 14.79], [1.05, 7.93, 15.81], [2.83, 9.92, 16.84], [0.59, 5.95, 18.65], [3.28, 7.93, 19.68], [0.59, 9.92, 20.71], [2.83, 5.95, 22.52], [1.05, 7.93, 23.55], [2.81, 9.93, 24.57], [0.55, 6.01, 26.43], [3.23, 7.98, 27.47], [0.55, 9.99, 28.45], [2.75, 11.79, 7.01], [1.07, 13.8, 7.92], [-6.12, 9.83, 9.04], [0.57, 11.89, 10.93], [-5.65, 7.93, 11.94], [0.59, 15.87, 12.97], [2.83, 11.9, 14.79], [1.05, 13.88, 15.81], [-6.11, 9.92, 16.84], [0.59, 11.9, 18.65], [-5.65, 7.93, 19.68], [0.59, 15.87, 20.71], [2.83, 11.9, 22.52], [1.05, 13.88, 23.55], [-6.12, 9.93, 24.57], [0.55, 11.97, 26.47], [-5.67, 8.0, 27.56], [0.45, 15.99, 28.42], [7.22, 5.84, 7.01], [5.54, 7.85, 7.92], [-1.65, 3.88, 9.04], [5.04, 5.94, 10.93], [-1.18, 1.98, 11.94], [5.06, 9.92, 12.97], [7.29, 5.95, 14.79], [5.52, 7.93, 15.81], [-1.64, 3.97, 16.84], [5.06, 5.95, 18.65], [-1.18, 1.98, 19.68], [5.06, 9.92, 20.71], [7.29, 5.95, 22.52], [5.52, 7.93, 23.55], [-1.66, 3.98, 24.57], [5.0, 6.01, 26.39], [-1.27, 2.02, 27.45], [5.01, 9.95, 28.42], [6.81, 6.13, 53.46], [4.64, 5.24, 52.22], [4.64, 5.23, 49.43], [5.2, 9.91, 48.2], [4.65, 5.23, 45.11], [4.91, 7.58, 43.88], [4.91, 7.57, 41.09], [4.65, 5.23, 39.86], [4.92, 7.58, 36.77], [2.74, 6.68, 35.55], [-4.56, 14.79, 32.77], [4.93, 7.57, 31.5], [-0.49, 14.25, 53.46], [-2.67, 13.35, 52.22], [-2.67, 13.34, 49.43], [6.82, 6.13, 48.2], [-2.66, 13.35, 45.11], [-2.4, 15.69, 43.88], [-2.4, 15.69, 41.09], [-2.65, 13.34, 39.86], [-2.39, 15.69, 36.77], [-4.57, 14.79, 35.55], [-2.96, 11.02, 32.75], [-2.36, 15.69, 31.56], [1.13, 10.46, 53.46], [-1.05, 9.56, 52.22], [-1.04, 9.56, 49.43], [-0.49, 14.24, 48.2], [-1.03, 9.56, 45.11], [-0.78, 11.91, 43.88], [-0.77, 11.9, 41.09], [-1.03, 9.55, 39.86], [-0.76, 11.9, 36.77], [-2.94, 11.01, 35.55], [-1.3, 7.19, 32.77], [-0.78, 11.92, 31.52], [0.32, 3.43, 53.46], [-1.86, 2.53, 52.22], [-1.86, 2.52, 49.43], [-1.3, 7.21, 48.2], [-1.85, 2.53, 45.11], [-1.59, 4.88, 43.88], [-1.58, 4.87, 41.09], [-1.84, 2.52, 39.86], [-1.57, 4.87, 36.77], [5.17, 9.92, 35.54], [6.82, 6.16, 32.74], [-1.6, 4.87, 31.53], [-6.99, 11.54, 53.46], [-0.24, 16.6, 52.22], [-0.23, 16.59, 49.43], [0.32, 3.42, 48.2], [-0.22, 16.59, 45.11], [0.04, 1.09, 43.88], [0.04, 1.08, 41.09], [-0.22, 16.59, 39.86], [0.05, 1.08, 36.77], [6.81, 6.14, 35.54], [-0.5, 14.24, 32.78], [0.06, 1.09, 31.48], [-5.37, 7.76, 53.46], [1.39, 12.81, 52.22], [1.39, 12.8, 49.43], [-6.99, 11.54, 48.2], [1.4, 12.8, 45.11], [1.66, 15.15, 43.88], [1.66, 15.15, 41.09], [1.41, 12.8, 39.86], [1.67, 15.15, 36.77], [-0.51, 14.25, 35.56], [1.09, 10.47, 32.75], [1.7, 15.13, 31.58], [5.19, 9.92, 53.46], [3.01, 9.02, 52.22], [3.02, 9.02, 49.43], [-5.36, 7.75, 48.2], [3.03, 9.02, 45.11], [3.28, 11.37, 43.88], [3.29, 11.36, 41.09], [3.03, 9.01, 39.86], [3.3, 11.36, 36.77], [1.12, 10.46, 35.54], [2.76, 6.68, 32.76], [3.27, 11.37, 31.52], [2.75, 6.67, 53.46], [0.57, 5.78, 52.22], [0.58, 5.77, 49.43], [1.14, 10.46, 48.2], [0.59, 5.77, 45.11], [0.85, 8.12, 43.88], [0.85, 8.11, 41.09], [0.59, 5.77, 39.86], [0.86, 8.12, 36.77], [-1.32, 7.22, 35.55], [0.3, 3.43, 32.75], [0.87, 8.1, 31.53], [-4.56, 14.79, 53.46], [2.2, 1.99, 52.22], [2.21, 1.98, 49.43], [2.76, 6.67, 48.2], [2.22, 1.99, 45.11], [2.47, 4.33, 43.88], [2.48, 4.33, 41.09], [2.22, 1.98, 39.86], [2.49, 4.33, 36.77], [0.3, 3.43, 35.54], [-7.0, 11.57, 32.74], [2.49, 4.33, 31.54], [-2.93, 11.0, 53.46], [-5.11, 10.11, 52.22], [-5.1, 10.1, 49.43], [-4.55, 14.78, 48.2], [-5.09, 10.1, 45.11], [-4.84, 12.45, 43.88], [-4.83, 12.44, 41.09], [-5.09, 10.09, 39.86], [-4.82, 12.44, 36.77], [-7.0, 11.55, 35.54], [-5.37, 7.73, 32.79], [-4.82, 12.46, 31.5], [-1.31, 7.21, 53.46], [-3.49, 6.32, 52.22], [-3.48, 6.31, 49.43], [-2.92, 11.0, 48.2], [-3.47, 6.31, 45.11], [-3.21, 8.66, 43.88], [-3.21, 8.66, 41.09], [-3.47, 6.31, 39.86], [-3.2, 8.66, 36.77], [-5.38, 7.76, 35.56], [5.15, 9.92, 32.75], [-3.19, 8.63, 31.56]], "largest_force_eV_per_A": 0.045}, "run_times": ["structure search with the learned potential PET-MAD and D3 (240 atoms): 269 s on 16 vCPUs (AMD EPYC).", "r²SCAN+rVV10 potentials and edges of a bulk crystal in our DFT code, 2 runs (3 to 4 atoms): 4 to 8 s each on 16 vCPUs (AMD EPYC, Intel Xeon).", "HSE06 band edges of a bulk crystal in our DFT code, 2 runs (3 to 4 atoms): 7 to 13 s each on 16 vCPUs (AMD EPYC).", "r²SCAN+rVV10 relaxation of a slab in our DFT code, 3 runs (108 to 240 atoms): 122 to 1,060 s each on 16 vCPUs (AMD EPYC, Intel Xeon).", "r²SCAN+rVV10 single point of a slab in our DFT code, 3 runs (108 to 240 atoms): 109 to 489 s each on 16 vCPUs (AMD EPYC, Intel Xeon)."]}